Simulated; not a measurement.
{"subject": "a clean grain boundary", "material": "NiAl (CsCl type)", "boundary": "Σ5 (001) twist boundary", "method": "Plane-wave PAW DFT in our DFT code, at 0 K, without vibrations or spin–orbit coupling. The cell is a periodic bicrystal of 224 atoms, with two equivalent boundaries about 16 Å apart. r²SCAN relaxed its atoms (to 0.01 eV/Å, from a shaken start in place of the program's test for saddles) and its third vector, with the other two held at r²SCAN's bulk lattice. The boundary's energy is the bicrystal's excess over the perfect crystal, on the same k-points in the plane. The work of separation is the energy to part one boundary into two faces in the same repeat, so it has no plastic work and no larger reconstruction. The faces are as the cut leaves them, and may keep part of the boundary. r²SCAN relaxed the faces on a coarser mesh, and their energy is on the bicrystal's. The values in PBEsol and RPBE are single points on r²SCAN's structures, scaled evenly to each method's own bulk volume. The bicrystal's mesh has 42 k-points, a Gaussian smearing of 0.15 eV is extrapolated to none, and the smooth cutoff's middle is 480 eV in r²SCAN, 450 eV in PBEsol and 450 eV in RPBE. The search for lower electronic states was on for these energies.", "search": "Potentials only proposed the structures. 3,953 trials, many with annealing, varied the grains' slide and the boundary's number of atoms, in repeats of up to 2 coincidence cells, at the crystal's own composition. Most ran on the learned potential NEP89, and the learned potential PET-MAD ranked the best. The first two searches, which were independent, did not end on the same energy. r²SCAN relaxed 6 candidates, and this is the lowest that ended soundly, or the simplest within 0.003 J/m² plus 0.7% of it. The cut is the weakest that the potential found among 137 flat and wavy ones, with the two weakest compared in r²SCAN.", "lab_check": "Our energies of conducting compounds' boundaries have no lab check, as we found no usable measurement.", "our_tests": "These are of samples from all our crystals. Of 62 boundaries searched again, about three times as long and from other seeds, 4 fell by 3 to 5% in energy and no other by over 1%. In 30, grains 1.7 times as thick changed the energy by 1.3% on average (at most 6.5%), and the excess volume by 0.03 Å (10% of its mean). Relaxing 13 again, with no symmetry and the program's own tolerances and test for saddles, left 12 within 0.5%, while one grain of the other transformed. On six, VASP's r²SCAN was within 3% of our DFT code's in the work of separation, and in the energy within 4%, or 0.003 J/m² for a twin of 0.02.", "doubts": ["Its work of separation is an upper bound, as a larger repeat or a further search may find a weaker cut."], "geometry": {"disorientation_deg": 36.9, "lower_grain's_directions": {"x": "[310]", "y": "[-130]"}, "r²SCAN_lattice_constants_A": [2.864, 2.864, 2.864], "in_series": ["twist on (001), at 36.9° (the twist angle)"]}, "boundary_energy_J_m2": {"r²SCAN": 1.198, "PBEsol": 1.129, "RPBE": 0.99}, "work_of_separation_J_m2": {"r²SCAN": 3.83, "PBEsol": 3.95, "RPBE": 3.17}, "agreement": "The methods agree on the sign of the boundary's energy, and span 17% of r²SCAN's value. The methods agree on the sign of the work of separation, and span 20% of r²SCAN's value.", "r²SCAN_form": {"about": "A bond joins unlike atoms within 3.1 Å, so any between like atoms go uncounted. An atom is disturbed if its nearest shells, of twelve or more atoms, lie, as a root mean square, over a tenth of the shortest bond from their places in either grain. A hole's radius is the distance from its middle to the nearest nucleus. Counts are for one boundary.", "excess_volume_A3_per_A2": 0.28, "repeat_in_coincidence_cells": 2, "repeat's_area_A2": 82.0, "the_boundary's_plane_is": "no mirror or glide plane", "disturbed_atoms_per_nm2": 62.2, "net_bonds_missing_per_nm2": 13.4, "bonds_cut_in_separation_per_nm2": 45.1, "shortest_distances_A": {"bicrystal": {"Al–Al": 2.53, "Al–Ni": 2.36, "Ni–Ni": 2.47}, "bulk": {"Al–Al": 2.86, "Al–Ni": 2.48, "Ni–Ni": 2.86}}, "roomiest_hole's_radius_A": {"bicrystal": 1.88, "bulk": 1.6}}, "r²SCAN_sites": {"about": "The 12 most disturbed of the boundary's unlike sites, and then the bulk's.", "columns": ["element", "height_over_the_boundary_A", "in_each_repeat", "bonds", "shortest_bond_A", "mean_bond_A", "voronoi_volume_A3"], "rows": [["Ni", 0.33, 1, 5, 2.38, 2.44, 11.5], ["Al", 0.18, 1, 8, 2.38, 2.49, 11.8], ["Ni", 1.01, 1, 7, 2.36, 2.55, 12.2], ["Al", 0.27, 1, 7, 2.43, 2.53, 12.0], ["Al", 0.25, 1, 7, 2.41, 2.49, 11.6], ["Ni", 1.04, 1, 8, 2.37, 2.56, 12.4], ["Ni", 1.08, 1, 7, 2.42, 2.57, 12.7], ["Al", -0.65, 1, 7, 2.41, 2.48, 11.6], ["Al", -0.64, 1, 7, 2.43, 2.5, 11.8], ["Al", -0.68, 1, 7, 2.39, 2.51, 11.9], ["Al", -0.27, 1, 7, 2.46, 2.58, 13.0], ["Ni", -1.46, 1, 8, 2.39, 2.57, 12.5], ["Ni", "bulk", null, 8, 2.48, 2.48, 11.7], ["Al", "bulk", null, 8, 2.48, 2.48, 11.7]]}, "r²SCAN_other_forms": [{"repeat_in_coincidence_cells": 2, "boundary_energy_J_m2": 1.201, "excess_volume_A3_per_A2": 0.27}, {"repeat_in_coincidence_cells": 2, "boundary_energy_J_m2": 1.285, "excess_volume_A3_per_A2": 0.27}], "r²SCAN_structure": {"about": "The relaxed bicrystal, in Cartesian Å. One boundary lies at z = 16.31, and the other at about 1.", "cell": [[4.528, -4.528, 0.0], [9.056, 9.056, 0.0], [-2.602, -4.777, 32.628]], "atoms": ["Ni 7.95 4.43 0.68", "Al 3.44 -0.19 0.74", "Al 4.57 -2.45 0.76", "Al 9.00 2.29 0.83", "Al 0.86 -0.57 1.11", "Al 5.62 4.13 1.20", "Al 2.58 2.34 1.29", "Al 7.07 6.73 1.33", "Al 9.62 5.88 1.61", "Al 11.97 4.87 1.65", "Al 5.16 1.49 1.66", "Al 7.47 0.37 1.69", "Ni 5.38 -0.81 2.47", "Ni 2.61 -1.88 2.49", "Ni 10.05 3.73 2.59", "Ni 7.11 2.61 2.60", "Ni 4.95 -3.34 2.97", "Ni 9.47 1.23 2.99", "Ni 3.20 0.62 3.01", "Ni 8.61 7.69 3.03", "Ni 4.11 3.20 3.04", "Ni 7.72 5.07 3.05", "Al 6.71 -2.17 4.29", "Al 1.43 -0.51 4.32", "Al 11.26 2.31 4.33", "Al 9.57 5.85 4.34", "Al 5.05 1.33 4.35", "Al 3.12 -4.05 4.35", "Al 5.94 4.04 4.37", "Al 4.06 -1.36 4.38", "Al 7.66 0.49 4.38", "Al 8.60 3.16 4.42", "Ni 8.61 7.70 5.75", "Ni 4.06 3.16 5.76", "Ni 4.99 -3.17 5.77", "Ni 3.16 0.47 5.78", "Ni 9.52 1.36 5.81", "Ni 7.70 5.00 5.81", "Ni 10.43 4.10 5.81", "Ni 5.89 -0.43 5.82", "Ni 2.25 -2.30 5.83", "Ni 6.78 2.23 5.84", "Al 1.36 -0.45 7.21", "Al 4.07 -1.36 7.22", "Al 6.78 -2.26 7.22", "Al 5.88 4.07 7.23", "Al 11.33 2.28 7.23", "Al 8.61 3.17 7.23", "Al 3.19 -4.08 7.24", "Al 4.96 1.36 7.24", "Al 9.50 5.89 7.24", "Al 7.71 0.45 7.25", "Ni 3.16 0.45 8.65", "Ni 4.07 3.17 8.66", "Ni 7.70 4.99 8.66", "Ni -0.45 -1.35 8.66", "Ni 2.26 -2.26 8.66", "Ni 6.79 2.26 8.66", "Ni 4.98 -3.17 8.66", "Ni 5.88 -0.46 8.67", "Ni 9.52 1.36 8.67", "Ni 10.42 4.08 8.68", "Al 5.87 4.08 10.08", "Al 8.62 3.17 10.08", "Al 4.08 -1.37 10.08", "Al 1.34 -0.45 10.09", "Al 4.98 1.36 10.09", "Al 7.70 0.46 10.10", "Al 6.79 -2.28 10.10", "Al 11.33 2.26 10.11", "Al 9.51 5.89 10.11", "Al 3.17 -4.07 10.11", "Ni 6.81 2.30 11.48", "Ni 2.28 -2.23 11.49", "Ni 7.69 4.96 11.50", "Ni 3.15 0.42 11.51", "Ni 5.88 -0.47 11.52", "Ni 4.06 3.17 11.52", "Ni 10.42 4.06 11.54", "Ni -0.46 -1.35 11.56", "Ni 9.52 1.36 11.56", "Ni 4.97 -3.17 11.58", "Al 4.98 1.37 12.91", "Al 5.92 4.03 12.94", "Al 0.47 -3.16 12.95", "Al 7.64 0.49 12.96", "Al 1.40 -0.48 12.97", "Al 8.54 3.20 12.98", "Al 4.01 -1.33 12.99", "Al 6.85 -2.31 12.99", "Al 3.10 -4.02 13.01", "Al 11.41 2.17 13.04", "Ni 5.87 -0.54 14.27", "Ni 9.47 1.32 14.28", "Ni 4.97 -3.16 14.29", "Ni 10.39 3.91 14.31", "Ni 8.64 -1.23 14.33", "Ni 4.11 -5.72 14.36", "Ni 6.47 1.92 14.72", "Ni 3.54 0.80 14.73", "Ni 1.92 -2.65 14.83", "Ni 8.20 5.34 14.86", "Al 6.12 4.16 15.64", "Al 8.43 3.04 15.67", "Al 1.61 -0.34 15.67", "Al 3.96 -1.36 15.72", "Al 6.51 -2.20 15.99", "Al 11.00 2.19 16.04", "Al 7.97 0.40 16.12", "Al 3.66 -3.96 16.22", "Al 4.59 2.24 16.50", "Al -0.04 -2.08 16.56", "Al 1.09 -4.34 16.59", "Ni 5.63 0.10 16.64", "Ni 6.82 2.28 17.32", "Ni 2.24 -2.28 17.35", "Ni 7.82 4.95 17.39", "Ni 3.21 0.46 17.40", "Ni 4.76 -2.00 17.87", "Ni 9.30 2.67 17.88", "Ni 9.85 -0.13 17.88", "Ni 5.32 -4.69 17.95", "Ni 7.37 -1.15 17.95", "Ni 2.77 -5.57 17.96", "Al 5.47 -0.06 19.09", "Al 8.10 0.87 19.13", "Al 3.59 -3.66 19.21", "Al 10.97 1.61 19.22", "Al 4.65 2.53 19.22", "Al 6.46 -2.93 19.25", "Al 0.09 -2.00 19.26", "Al 7.30 3.52 19.28", "Al 2.79 -1.02 19.28", "Al 0.93 -4.61 19.29", "Ni 7.30 -1.01 20.62", "Ni 2.77 -5.56 20.66", "Ni 4.62 -1.93 20.66", "Ni 9.99 -0.11 20.67", "Ni 9.10 2.57 20.67", "Ni 6.37 1.66 20.69", "Ni 5.48 -4.66 20.69", "Ni 3.76 0.77 20.70", "Ni -0.83 -3.73 20.73", "Ni 1.84 -2.85 20.74", "Al 6.42 -2.84 22.09", "Al 8.20 0.78 22.10", "Al 3.68 -3.74 22.11", "Al 7.29 3.50 22.11", "Al 4.58 2.61 22.11", "Al 2.79 -1.03 22.11", "Al 10.92 1.69 22.11", "Al 5.51 -0.14 22.11", "Al 0.96 -4.67 22.13", "Al 0.05 -1.93 22.14", "Ni 5.50 -4.64 23.53", "Ni 3.69 0.78 23.53", "Ni 7.31 -1.03 23.53", "Ni 10.01 -0.12 23.53", "Ni 4.60 -1.94 23.54", "Ni 6.39 1.69 23.54", "Ni 2.77 -5.56 23.54", "Ni 1.87 -2.84 23.55", "Ni -0.86 -3.75 23.55", "Ni 9.10 2.58 23.55", "Al 2.78 -1.03 24.97", "Al 6.40 -2.84 24.97", "Al 3.69 -3.75 24.97", "Al 1.86 -7.37 24.98", "Al 0.96 -4.65 24.98", "Al 5.49 -0.12 24.98", "Al 0.06 -1.93 24.98", "Al 7.29 3.50 24.98", "Al 8.20 0.78 24.98", "Al 4.58 2.59 24.98", "Ni 1.88 -2.83 26.40", "Ni 2.78 -5.55 26.41", "Ni 9.11 2.59 26.41", "Ni -0.85 -3.75 26.41", "Ni 4.59 -1.94 26.42", "Ni 6.38 1.69 26.42", "Ni 5.50 -4.65 26.42", "Ni 3.68 0.78 26.42", "Ni 7.29 -1.03 26.42", "Ni 10.01 -0.13 26.43", "Al 1.88 -7.38 27.81", "Al 0.97 -4.63 27.82", "Al 5.47 -0.11 27.84", "Al 0.07 -1.93 27.84", "Al 8.19 0.78 27.84", "Al 6.40 -2.85 27.84", "Al 3.69 -3.75 27.85", "Al 7.30 3.49 27.85", "Al 2.79 -1.03 27.85", "Al 4.56 2.59 27.86", "Ni 0.09 -6.45 29.22", "Ni 2.76 -5.57 29.23", "Ni 7.23 -1.02 29.25", "Ni 10.03 -0.12 29.26", "Ni 4.61 -1.91 29.26", "Ni 1.88 -2.82 29.28", "Ni 5.52 -4.66 29.29", "Ni 6.36 1.68 29.29", "Ni -0.85 -3.75 29.29", "Ni 3.68 0.76 29.33", "Al 1.00 -4.69 30.66", "Al 8.19 0.77 30.67", "Al 3.68 -3.77 30.68", "Al 1.84 -7.31 30.69", "Al 9.05 -1.84 30.70", "Al 6.33 -2.78 30.73", "Al 4.54 -6.39 30.73", "Al 7.39 3.41 30.74", "Al 2.88 -1.12 30.83", "Al 5.51 -0.18 30.86", "Ni -0.84 -3.74 31.99", "Ni 3.61 0.90 32.00", "Ni 10.19 -0.09 32.01", "Ni 1.69 -2.92 32.07", "Ni 5.66 -4.64 32.07", "Ni 6.22 1.75 32.08", "Ni 7.77 -0.71 32.56", "Ni 3.17 -5.20 32.57", "Ni -0.32 -7.02 32.60", "Ni 4.17 -2.53 32.63"]}, "run_times": ["search for the boundary's low forms, on the learned potential NEP89 (in LAMMPS) and the learned potential PET-MAD, 6 runs: 1,114 to 1,467 s each on 16 vCPUs (AMD EPYC, Intel Xeon).", "r²SCAN relaxation of the bulk, in our DFT code (2 atoms): 13 s on 16 vCPUs (AMD EPYC).", "r²SCAN relaxation of one form of the boundary, with single points of it and of the perfect crystal, in our DFT code, 3 runs (184 to 224 atoms): 321 to 593 s each on 32 vCPUs (AMD EPYC).", "r²SCAN relaxation of one form of the boundary, with single points of it and of the perfect crystal, in our DFT code, 3 runs (100 to 110 atoms): 168 to 488 s each on 16 vCPUs (AMD EPYC, Intel Xeon).", "r²SCAN single points of the bicrystal and the perfect crystal, in our DFT code, in which at least one calculation stopped for want of memory, 2 runs: 2,197 to 2,200 s each on 32 vCPUs (AMD EPYC, Intel Xeon).", "r²SCAN single points of the bicrystal and the perfect crystal, in our DFT code, 3 runs (184 to 224 atoms): 956 to 2,580 s each on 32 vCPUs (AMD EPYC, Intel Xeon).", "search for the weakest cut, on the learned potential PET-MAD (224 atoms): 299 s on 16 vCPUs (AMD EPYC).", "r²SCAN relaxation and single point of the cleaved cell, in our DFT code, 2 runs (224 atoms): 2,603 to 3,210 s each on 32 vCPUs (AMD EPYC).", "PBEsol relaxation of the bulk, in our DFT code (2 atoms): 12 s on 16 vCPUs (AMD EPYC).", "PBEsol single points of the bicrystal and the perfect crystal, in our DFT code (224 atoms): 2,110 s on 32 vCPUs (Intel Xeon).", "PBEsol single point of the cleaved cell, in our DFT code (224 atoms): 941 s on 32 vCPUs (AMD EPYC).", "RPBE relaxation of the bulk, in our DFT code (2 atoms): 17 s on 16 vCPUs (AMD EPYC).", "RPBE single points of the bicrystal and the perfect crystal, in our DFT code (224 atoms): 479 s on 32 vCPUs (AMD EPYC).", "RPBE single point of the cleaved cell, in our DFT code (224 atoms): 887 s on 32 vCPUs (AMD EPYC)."]}